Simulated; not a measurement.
{"property": "segregation of a dopant, solute or vacancy to a planar fault", "host": "ZnO", "host_structure": "wurtzite", "fault": "I1 stacking fault on (0 0 0 1)", "guest": "N on a site of O, at a charge of −1", "series": ["Guests on sites of O at the I1 stacking fault on (0 0 0 1) in wurtzite ZnO"], "definition": "A segregation energy is that of the cell with the guest at a site, less that with it at the reference, 11.4 Å from the fault's middle. A negative one means that the fault binds the guest. The cell has a uniform background of opposite charge, and no free carriers. The record is for this charge alone, which needn't be the stable one. The fault is polar: in r²SCAN an electron's potential energy steps by −0.082 eV across it, as the height rises towards the cation face. So a negative guest lies 0.082 eV higher anywhere below the fault, until free carriers screen the step. Its energies are shifted to count from the crystal on the other side, with the repeated cell's own field taken out. Every method takes r²SCAN's step, so they agree more than they otherwise would.", "method": "r²SCAN, with plane waves and PAW, in a fixed periodic cell of 216 sites, in which the faults lie 23 Å apart and the guest 11.2 Å from its images. The learned potential PET-MAD, which knows no charge, relaxed 24 starts, with the guest or its neighbours pushed off each site. r²SCAN relaxed every atom, from each ideal site, shaken and without symmetry. The plane waves faded out smoothly about a cutoff of 540 eV, with Gaussian smearing of 0.01 eV, and energies are taken to zero width. The k-mesh was 2×2×1, shifted off Γ. The DFT code's search for lower electronic states ran on each final structure, and included magnetic ones. HSE06 and PBEsol repeated the main sites as single points on r²SCAN's structures, at 510 and 510 eV. The structures were scaled by 0.999 for PBEsol, which brings the pure host to that functional's own volume. There is no spin–orbit coupling, and no vibration or temperature. Neighbours are listed out to 2.40 Å, or to 1.22 times the nearest one's distance if that is more.", "known_errors": "No segregation energy has been checked against a measurement. Wider or longer cells moved ten guests' energies by 0.003 eV (3%) on average, and at most by 0.019. A search with about three times the starts, and harder shakes, changed one of 32 cases drawn at random by over 0.01 eV: an interstitial H, by 0.08. None of those guests had a lone pair.", "segregation_energy_on_the_site_nearest_the_fault's_middle_eV": {"r2SCAN": -0.013, "HSE06": -0.012, "PBEsol": -0.011}, "agreement": "The methods agree on the sign. They span 0.002, or 17% of their mean size.", "sites": [{"height_ang": 0.99, "segregation_energy_eV": {"r2SCAN": -0.013, "HSE06": -0.012, "PBEsol": -0.011}, "r2SCAN": {"without_the_guest": {"stacking": "cubic", "neighbours_ang": "3 Zn at 1.971, 1 Zn at 1.983", "bader_charge_e": -1.29}, "neighbours_ang": "3 Zn at 1.907, 1 Zn at 1.915", "move_off_the_site_ang": 0.02, "bader_charge_e": -1.52, "gap_on_a_mesh_that_misses_the_band_edges_eV": 1.22}}, {"height_ang": -1.62, "segregation_energy_eV": {"r2SCAN": 0.063, "HSE06": 0.071, "PBEsol": 0.059}, "r2SCAN": {"without_the_guest": {"stacking": "hexagonal", "neighbours_ang": "3 Zn at 1.971, 1 Zn at 1.978", "bader_charge_e": -1.29}, "neighbours_ang": "3 Zn at 1.907, 1 Zn at 1.912", "move_off_the_site_ang": 0.02, "bader_charge_e": -1.52, "gap_on_a_mesh_that_misses_the_band_edges_eV": 1.16}}, {"height_ang": 3.6, "segregation_energy_eV": {"r2SCAN": 0.0}, "r2SCAN": {"without_the_guest": {"stacking": "hexagonal", "neighbours_ang": "3 Zn at 1.971, 1 Zn at 1.978", "bader_charge_e": -1.29}, "neighbours_ang": "3 Zn at 1.907, 1 Zn at 1.913", "move_off_the_site_ang": 0.02, "bader_charge_e": -1.53, "gap_on_a_mesh_that_misses_the_band_edges_eV": 1.21}}, {"height_ang": -4.23, "segregation_energy_eV": {"r2SCAN": 0.084}, "r2SCAN": {"without_the_guest": {"stacking": "hexagonal", "neighbours_ang": "3 Zn at 1.971, 1 Zn at 1.978", "bader_charge_e": -1.29}, "neighbours_ang": "3 Zn at 1.907, 1 Zn at 1.913", "move_off_the_site_ang": 0.02, "bader_charge_e": -1.53, "gap_on_a_mesh_that_misses_the_band_edges_eV": 1.13}}, {"height_ang": -9.44, "segregation_energy_eV": {"r2SCAN": 0.083}, "r2SCAN": {"without_the_guest": {"stacking": "hexagonal", "neighbours_ang": "3 Zn at 1.971, 1 Zn at 1.978", "bader_charge_e": -1.29}, "neighbours_ang": "3 Zn at 1.907, 1 Zn at 1.913", "move_off_the_site_ang": 0.02, "bader_charge_e": -1.53, "gap_on_a_mesh_that_misses_the_band_edges_eV": 1.13}}, {"height_ang": 11.42, "role": "the reference", "stands_at_eV": 0.0, "r2SCAN": {"without_the_guest": {"stacking": "hexagonal", "neighbours_ang": "3 Zn at 1.971, 1 Zn at 1.978", "bader_charge_e": -1.29}, "neighbours_ang": "3 Zn at 1.907, 1 Zn at 1.913", "move_off_the_site_ang": 0.02, "bader_charge_e": -1.53, "gap_on_a_mesh_that_misses_the_band_edges_eV": 1.14}}], "clean_fault_r2SCAN": {"energy_mJ_per_m2": 34.0, "expansion_along_the_normal_ang": 0.012, "volume_for_each_site_ang3": 11.82}, "perfect_crystal_r2SCAN": {"space_group": "P6_3mc (186)", "unstrained_cell_to_which_the_indices_refer": {"a_ang": 3.236, "b_ang": 3.236, "c_ang": 5.212, "alpha": 90.0, "beta": 90.0, "gamma": 120.0}, "bulk_modulus_at_fixed_shape_and_sites_GPa": 150, "unstrained_gap_eV": 1.26}, "structures_r2SCAN": {"about": "The atoms are those nearest the guest, in Å from it, with z along the fault's normal.", "cell_ang": [[9.707, -5.604, 0.0], [0.0, 11.208, 0.0], [-1.618, 0.934, 23.465]], "at_a_height_of_0.99_ang": ["N 0.000 0.000 0.000", "Zn 0.000 -1.812 0.594", "Zn 1.569 0.906 0.594", "Zn -1.569 0.906 0.594", "Zn -0.001 0.001 -1.915", "Zn 0.000 0.000 3.152", "O 1.642 0.947 2.622", "O -1.642 0.947 2.622", "O 0.000 -1.896 2.622", "O 1.628 -0.940 -2.659", "O -1.629 -0.940 -2.659", "O -0.001 1.881 -2.659", "O 1.645 2.825 -0.003", "O 3.269 0.012 -0.003", "O -1.625 -2.837 -0.003", "O 1.624 -2.837 -0.003", "O -1.645 2.825 -0.003", "O -3.269 0.012 -0.003"], "at_the_reference": ["N 0.000 0.000 0.000", "Zn -1.567 0.904 0.602", "Zn 0.000 -1.809 0.602", "Zn 1.567 0.905 0.602", "Zn -0.001 0.000 -1.913", "Zn 0.000 0.000 3.158", "O -1.641 0.948 2.627", "O 1.641 0.948 2.627", "O 0.000 -1.895 2.627", "O 1.626 0.939 -2.662", "O 0.000 -1.878 -2.662", "O -1.627 0.939 -2.662", "O 1.648 2.823 -0.002", "O 3.268 0.016 -0.002", "O -1.621 -2.838 -0.003", "O 1.620 -2.838 -0.002", "O -1.648 2.822 -0.002", "O -3.268 0.016 -0.002"]}, "run_times": ["r²SCAN relaxation of the perfect crystal, in the DFT code (4 atoms): 13 s on 8 vCPUs (AMD EPYC).", "r²SCAN relaxation of a fault, with single points of it and of the perfect crystal, in the DFT code, 2 runs (18 to 38 atoms): 54 to 110 s each on 16 vCPUs (AMD EPYC).", "a search of a guest's sites and forms on the learned potential PET-MAD (216 atoms): 180 s on 16 vCPUs (AMD EPYC).", "r²SCAN runs of the wide cell without a guest, in the DFT code, 2 runs (216 atoms): 22 to 176 s each on 16 vCPUs (AMD EPYC).", "r²SCAN relaxation and single point of a guest at one site, in the DFT code, 6 runs (216 atoms): 335 to 921 s each on 16 vCPUs (AMD EPYC, Intel Xeon).", "HSE06 single points on r²SCAN's structures, in the DFT code (216 atoms): 73 s on one H100.", "PBEsol search for the perfect crystal's volume, in the DFT code (4 atoms): 4 s on 8 vCPUs (AMD EPYC).", "PBEsol single points on r²SCAN's structures, in the DFT code, 3 runs (216 atoms): 328 to 414 s each on 16 vCPUs (AMD EPYC, AMD EPYC 9755, Intel Xeon 6975P-C)."]}